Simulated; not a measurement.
{"material": "P6₃/m Si₃N₄(11-20) on P4₂/mnm SnO₂(100)", "family": "junctions of semiconductors and insulators", "design": {"substrate": "SnO2", "film": "Si3N4", "fit": 1}, "method": "One abrupt interface between two stoichiometric slabs in vacuum, at 0 K, with the film strained to the substrate. Indices are on the axes of each space group's standard setting. Each crystal was relaxed beforehand in r²SCAN+rVV10 in VASP. The learned potential PET-MAD ranked its faces and endings, and with D3 chose the arrangement, and but for magnetic metals and some other magnets set the film's thinning and inner displacements and each slab's far face, which DFT holds as they are. r²SCAN+rVV10 in our DFT code (PAW, 480 eV, dipole correction) relaxed up to 6 Å on each side of the interface, and the same atoms of each slab alone, for up to three pairs of endings. The values are those of the pair with the highest work of separation less the cost of its two cuts, which is the potential's less what the bare slabs gain in DFT. Band edges are those of the unstrained bulk crystals in HSE06, plus any spin–orbit shift from r²SCAN in VASP, lined up by the atoms' potentials in each slab's middle, and followed to the interface along any field there.", "check_against_measurements": {"summary": "The valence offsets were compared with published measurements on 103 pairs, whatever face was measured, and the conduction offsets on 40, many of them derived from measured gaps. They were 0.91 and 0.93 eV off (root mean square). Half of the valence offsets were within 0.38 eV, but 19 missed by over 1 eV, and the worst by 3.9 eV. Sorted afterwards, those with a face that is said to be made neutral by a partly filled plane, or with a warning of a field, did no better than predicting no change, and those with a gap of over 6 eV were about 1.2 eV off. The work and the dipole are unchecked. About a fifth of the library was added after this comparison: most of its magnets, ordered alloys and semimetals, every crystal of over 24 atoms, and those with Pr, Nd or a noble gas.", "properties": {"valence offset": {"bar": "missed, with a mean error in a change of 0.92 eV, against a bar of 0.35 and 1.76 for predicting no change", "least_change_taken_as_resolved": "0.95 eV"}, "conduction offset": {"bar": "missed, with a mean error in a change of 0.70 eV, against a bar of 0.35 and 1.42 for predicting no change", "least_change_taken_as_resolved": "0.95 eV"}}}, "warnings": ["Nothing tests how far the two crystals would react in time, or whether this interface could be grown. Other faces, endings or oxygen contents can give very different values."], "caution": "Some of these results are doubtful; see the notes after them.", "substrate": {"formula": "SnO2", "space_group": "P4_2/mnm", "lattice_lengths_A": [4.752, 4.752, 3.205], "face": "(100)", "cells_in_the_ending": 1, "outer_planes_before_relaxing": "O, Sn at 0.9 Å, O at 1.8 Å, O at 2.4 Å", "on_the_relaxed_bare_face": "each element's outermost atom lies at a depth of 0.0 Å for O and 1.0 Å for Sn", "hse06_gap_eV": 2.85, "r2scan_rvv10_gap_without_spin_orbit_coupling_eV": 1.75, "spin_orbit_coupling_included": true, "bare_ionisation_energy_eV": 9.28, "bare_electron_affinity_eV": 6.43}, "film": {"formula": "Si3N4", "space_group": "P6_3/m", "lattice_lengths_A": [7.597, 7.597, 2.903], "face": "(11-20)", "cells_in_the_ending": 1, "outer_planes_before_relaxing": "Si₂N, N at 1.1 Å, N at 1.4 Å, SiN₂ at 2.3 Å (the cut goes through a plane of Si₂N₂, and leaves it partly filled, with Si₂N)", "on_the_relaxed_bare_face": "each element's outermost atom lies at a depth of 0.0 Å for N and 0.0 Å for Si", "note": "The lattice lengths are the unstrained crystal's, and the bare levels the strained film's.", "hse06_gap_eV": 5.79, "r2scan_rvv10_gap_without_spin_orbit_coupling_eV": 4.97, "spin_orbit_coupling_included": false, "bare_ionisation_energy_eV": 6.64, "bare_electron_affinity_eV": 0.85}, "fit": "2 cells of Si₃N₄(11-20) on 5 of SnO₂(100), with [0001] along [01-1], in 76.1 Å² and 260 atoms; the film is strained by +1.6% and −1.9% in the plane and −0.1% along its normal", "values": {"valence_offset_eV": 2.64, "conduction_offset_eV": 5.58, "work_of_separation_J_per_m2": 2.02, "shortest_distance_across_A": 1.59, "interface_dipole_eV": -0.01, "alignment": "staggered (type II), with the lower conduction edge in SnO₂ and the higher valence edge in Si₃N₄"}, "standard_errors": {"valence_offset_eV": 0.2, "conduction_offset_eV": 0.2, "interface_dipole_eV": 0.2}, "definitions": {"valence_offset_eV": "The film's valence edge less the substrate's.", "conduction_offset_eV": "The film's conduction edge less the substrate's.", "work_of_separation_J_per_m2": "The energy to part the interface into two relaxed slabs, with the film still strained.", "shortest_distance_across_A": "The shortest distance between an atom of the substrate and one of the film.", "interface_dipole_eV": "How far joining raises the film's levels against the substrate's, from where a common vacuum level puts them.", "standard_errors": "Rough allowances for tied endings, a field in a slab, charge in r²SCAN's bands or a semimetal's gap on the k-mesh. They aren't statistical, and leave out the method's own error."}, "search": ["the learned potential PET-MAD, with D3's dispersion, relaxed 32 placings of 2 pairs of endings, and has a work of separation of 2.19 J/m² for this one", "SnO₂ ends, before relaxing and in one cell of its face, in O, Sn at 0.9 Å, O at 1.8 Å, O at 2.4 Å", "Si₃N₄ ends, before relaxing and in one cell of its face, in Si₂N, N at 1.1 Å, N at 1.4 Å, SiN₂ at 2.3 Å (the cut goes through a plane of Si₂N₂, and leaves it partly filled, with Si₂N)"], "other_endings": ["in the same DFT with Si₃N₄ ending in N, Si₂N at 1.0 Å, N at 1.4 Å, SiN₂ at 2.4 Å (the cut goes through a plane of Si₂N₂, and leaves it partly filled, with N), which ranks 0.73 J/m² behind: valence offset −0.82 eV, conduction offset +2.11 eV, dipole +0.04 eV and work of separation 0.85 J/m², with a bare ionisation energy of 10.15 eV for Si₃N₄ and N–O nearest across (its joined cell's furthest atom, of Si, moved 1.08 Å; less sure, for states deep in a bare slab's gap and the start of a reaction or of mixing)"], "bonding": "shortest distance across 1.59 Å (Si–O, the film's atom first); contacts within 1.17 times their covalent radii and 0.7 Å of both atoms' shortest: Si–O 3.9 per nm² at 1.59–1.68 Å, Si–Sn 1.3 per nm² at 2.67 Å", "structure": {"cell_A": [[3.205, 4.752, 0.0], [-9.614, 9.504, 0.0], [0.0, 0.0, 53.76]], "symbols": "O Sn O O Sn O O Sn O O Sn O O Sn O O Sn O O Sn O O Sn O O Sn O O Sn O O Sn O O Sn O O Sn O O Sn O O Sn O O Sn O O Sn O O Sn O O Sn O O Sn O O Sn O O Sn O O Sn O O Sn O O Sn O O Sn O O Sn O O Sn O O Sn O O Sn O O Sn O O Sn O O Sn O O Sn O O Sn O O Sn O O Sn O O Sn O O Sn O O Sn O Si N Si N N Si N N Si N N Si N Si Si N Si N N Si N N Si N N Si N Si Si N Si N N Si N N Si N N Si N Si Si N Si N N Si N N Si N N Si N Si Si N Si N N Si N N Si N N Si N Si Si N Si N N Si N N Si N N Si N Si Si N Si N N Si N N Si N N Si N Si Si N Si N N Si N N Si N N Si N Si Si N Si N N Si N N Si N N Si N Si Si N Si N N Si N N Si N N Si N Si", "substrate_atoms": 120, "positions_from_the_learned_potential_A": [[-6.41, 11.23, 6.82], [-4.81, 11.83, 7.86], [-6.41, 12.93, 8.72], [-4.81, 10.48, 9.38], [-6.41, 9.51, 10.26], [-8.01, 8.57, 11.17], [-6.41, 10.95, 11.72], [-4.81, 11.88, 12.63], [-6.41, 12.8, 13.56], [-4.81, 10.43, 14.08], [-6.41, 9.5, 15.01], [-8.01, 8.58, 15.93], [-6.41, 10.96, 16.46], [-4.81, 11.88, 17.38], [-6.41, 12.8, 18.31], [-4.81, 10.43, 18.84], [-6.41, 9.5, 19.76], [-8.01, 8.56, 20.71], [-6.45, 10.91, 21.27], [-4.86, 11.82, 22.11], [-6.38, 12.75, 23.11], [-4.99, 10.36, 23.76], [-6.54, 9.3, 24.57], [-8.06, 8.77, 25.69], [-3.21, 6.48, 6.82], [-1.6, 7.07, 7.86], [-3.2, 8.18, 8.72], [-1.6, 5.72, 9.38], [-3.21, 4.76, 10.26], [-1.6, 8.57, 11.17], [-3.2, 6.2, 11.72], [-1.6, 7.13, 12.63], [-3.2, 8.05, 13.56], [-1.6, 5.68, 14.08], [-3.2, 4.75, 15.01], [-1.6, 8.58, 15.93], [-3.2, 6.2, 16.46], [-1.6, 7.13, 17.38], [-3.2, 8.05, 18.31], [-1.6, 5.68, 18.84], [-3.2, 4.75, 19.76], [-1.61, 8.63, 20.72], [-3.24, 6.18, 21.28], [-1.59, 7.14, 22.04], [-3.18, 8.03, 23.17], [-1.48, 5.66, 23.42], [-3.11, 4.85, 24.14], [-0.2, 6.61, 25.62], [-6.41, 6.48, 6.82], [-4.81, 7.07, 7.86], [-6.41, 8.18, 8.72], [-4.81, 5.72, 9.38], [-3.21, 9.51, 10.26], [-4.81, 8.57, 11.17], [-3.2, 10.95, 11.72], [-4.81, 7.13, 12.63], [-6.41, 8.05, 13.56], [-4.81, 5.68, 14.08], [-3.2, 9.5, 15.01], [-4.81, 8.58, 15.93], [-3.2, 10.96, 16.46], [-4.81, 7.13, 17.38], [-6.41, 8.05, 18.31], [-4.81, 5.68, 18.84], [-3.2, 9.5, 19.76], [-4.81, 8.61, 20.74], [-3.21, 10.89, 21.31], [-4.82, 7.16, 22.15], [-6.47, 7.88, 23.15], [-4.8, 5.71, 23.67], [-3.32, 9.56, 24.58], [-4.93, 8.22, 25.55], [-0.0, 1.73, 6.82], [-8.01, 11.83, 7.86], [0.0, 3.43, 8.72], [-8.01, 10.48, 9.38], [-0.0, 0.01, 10.26], [1.6, 3.82, 11.17], [0.0, 1.45, 11.72], [1.6, 2.38, 12.63], [-0.0, 3.3, 13.56], [-8.01, 10.43, 14.08], [0.0, 0.0, 15.01], [1.6, 3.83, 15.93], [0.0, 1.45, 16.46], [1.6, 2.38, 17.38], [-0.0, 3.3, 18.31], [-8.01, 10.43, 18.84], [0.0, 0.0, 19.76], [1.61, 3.87, 20.75], [0.05, 1.49, 21.21], [1.58, 2.4, 22.21], [-0.01, 3.35, 23.17], [-8.04, 10.47, 23.7], [-6.42, 14.15, 24.57], [1.6, 4.1, 25.61], [-0.0, 6.48, 6.82], [-1.6, 2.32, 7.86], [-3.2, 3.43, 8.72], [1.6, 5.72, 9.38], [-0.0, 4.76, 10.26], [-1.6, 3.82, 11.17], [0.0, 6.2, 11.72], [-1.6, 2.38, 12.63], [-3.2, 3.3, 13.56], [1.6, 5.68, 14.08], [0.0, 4.75, 15.01], [-1.6, 3.83, 15.93], [-0.0, 6.2, 16.46], [-1.6, 2.38, 17.38], [-3.2, 3.3, 18.31], [1.6, 5.68, 18.84], [0.0, 4.75, 19.76], [-1.6, 3.89, 20.74], [0.03, 6.26, 21.17], [-1.54, 2.37, 22.1], [-3.21, 3.24, 23.04], [1.72, 5.74, 23.58], [0.12, 4.92, 24.57], [-1.82, 4.3, 25.61], [-4.21, 7.58, 46.94], [-2.49, 8.15, 46.9], [-2.88, 4.98, 46.1], [-3.06, 3.37, 45.72], [-4.9, 8.03, 45.45], [-4.57, 9.53, 44.6], [-5.97, 10.4, 44.37], [-0.9, 2.03, 44.42], [-2.28, 2.87, 44.1], [-2.06, 4.45, 43.41], [-3.82, 9.05, 43.08], [-0.02, 1.48, 43.07], [-8.04, 11.65, 42.96], [-6.58, 10.73, 42.83], [-4.3, 7.64, 42.22], [-1.25, 9.08, 41.99], [-2.87, 4.99, 41.97], [-7.0, 9.29, 41.95], [-0.9, 2.06, 41.64], [-0.5, 3.51, 40.84], [-1.97, 4.43, 40.61], [-4.9, 7.99, 40.62], [-6.36, 8.9, 40.4], [-5.98, 10.36, 39.58], [0.11, 3.14, 39.26], [-4.02, 7.43, 39.24], [-2.41, 8.08, 39.21], [-2.56, 4.79, 39.02], [-0.31, 1.69, 38.42], [-8.47, 10.27, 38.22], [-6.86, 10.92, 38.2], [-2.97, 3.34, 38.18], [-4.89, 7.99, 37.85], [-4.51, 9.46, 37.04], [-5.98, 10.37, 36.82], [-0.89, 2.05, 36.83], [-2.35, 2.96, 36.6], [-1.97, 4.42, 35.79], [-3.9, 9.08, 35.46], [-0.01, 1.49, 35.45], [-8.02, 11.65, 35.42], [-6.56, 10.73, 35.23], [-4.32, 7.63, 34.62], [-1.26, 9.08, 34.43], [-2.85, 4.98, 34.4], [-6.98, 9.28, 34.38], [-0.89, 2.05, 34.06], [-0.51, 3.52, 33.24], [-1.97, 4.42, 33.04], [-4.92, 8.0, 33.03], [-6.38, 8.91, 32.79], [-6.0, 10.38, 31.99], [0.09, 3.14, 31.54], [-4.03, 7.43, 31.66], [-2.43, 8.09, 31.7], [-2.59, 4.8, 31.48], [-0.27, 1.58, 30.83], [-8.42, 10.26, 30.52], [-6.79, 10.88, 30.48], [-3.03, 3.37, 30.64], [-4.79, 7.92, 30.2], [-4.45, 9.43, 29.41], [-5.86, 10.31, 29.17], [-1.33, 1.55, 29.36], [-2.41, 2.88, 29.11], [-1.8, 4.32, 28.32], [-3.7, 8.95, 27.87], [-4.26, 7.61, 26.96], [-4.23, 4.24, 26.66], [-2.64, 4.89, 26.94], [-2.61, 9.96, 46.94], [-4.09, 5.78, 46.9], [-1.28, 7.36, 46.1], [-1.46, 5.75, 45.72], [-3.3, 10.41, 45.45], [-6.17, 7.16, 44.6], [-7.57, 8.02, 44.37], [0.7, 4.41, 44.42], [-0.67, 5.25, 44.1], [-0.46, 6.83, 43.41], [-5.43, 6.67, 43.08], [1.59, 3.86, 43.07], [-6.44, 14.02, 42.96], [-8.18, 8.35, 42.83], [-2.7, 10.02, 42.22], [-2.86, 6.71, 41.99], [-1.27, 7.37, 41.97], [-5.39, 11.66, 41.95], [0.7, 4.43, 41.64], [1.1, 5.89, 40.84], [-0.37, 6.8, 40.61], [-3.3, 10.36, 40.62], [-4.76, 11.27, 40.4], [-7.58, 7.99, 39.58], [1.71, 5.51, 39.26], [-2.42, 9.81, 39.24], [-4.02, 5.71, 39.21], [-0.95, 7.16, 39.02], [1.29, 4.07, 38.42], [-6.86, 12.64, 38.22], [-8.46, 8.55, 38.2], [-1.37, 5.72, 38.18], [-3.29, 10.37, 37.85], [-6.12, 7.09, 37.04], [-7.58, 7.99, 36.82], [0.71, 4.42, 36.83], [-0.75, 5.33, 36.6], [-0.37, 6.8, 35.79], [-5.5, 6.7, 35.46], [1.59, 3.87, 35.45], [-6.42, 14.02, 35.42], [-8.16, 8.35, 35.23], [-2.71, 10.01, 34.62], [-2.86, 6.7, 34.43], [-1.25, 7.36, 34.4], [-5.38, 11.66, 34.38], [0.72, 4.43, 34.06], [1.09, 5.9, 33.24], [-0.36, 6.8, 33.03], [-3.32, 10.38, 33.04], [-4.78, 11.29, 32.79], [-7.61, 8.01, 31.99], [1.88, 5.4, 31.83], [-2.42, 9.82, 31.67], [-4.03, 5.71, 31.71], [-1.0, 7.18, 31.48], [1.41, 4.07, 30.85], [-6.81, 12.62, 30.53], [-8.39, 8.51, 30.48], [-1.44, 5.75, 30.64], [-3.18, 10.31, 30.2], [-6.07, 7.06, 29.4], [-7.47, 7.95, 29.18], [0.97, 5.0, 29.41], [-0.7, 5.4, 29.14], [-0.52, 6.88, 28.29], [-5.37, 6.61, 27.79], [-2.51, 9.87, 27.08], [-2.78, 6.61, 26.63], [-1.12, 7.23, 26.75]], "relaxed_positions_A": [[-6.41, 11.23, 6.82], [-4.81, 11.83, 7.86], [-6.41, 12.93, 8.72], [-4.81, 10.48, 9.38], [-6.41, 9.51, 10.26], [-8.01, 8.57, 11.17], [-6.41, 10.95, 11.72], [-4.81, 11.88, 12.63], [-6.41, 12.8, 13.56], [-4.81, 10.43, 14.08], [-6.41, 9.5, 15.01], [-8.01, 8.58, 15.93], [-6.41, 10.96, 16.46], [-4.81, 11.88, 17.38], [-6.41, 12.8, 18.31], [-4.81, 10.43, 18.84], [-6.41, 9.5, 19.76], [-8.01, 8.55, 20.7], [-6.45, 10.91, 21.27], [-4.86, 11.83, 22.13], [-6.39, 12.77, 23.11], [-4.99, 10.38, 23.79], [-6.54, 9.3, 24.61], [-8.07, 8.71, 25.67], [-3.21, 6.48, 6.82], [-1.6, 7.07, 7.86], [-3.2, 8.18, 8.72], [-1.6, 5.72, 9.38], [-3.21, 4.76, 10.26], [-1.6, 8.57, 11.17], [-3.2, 6.2, 11.72], [-1.6, 7.13, 12.63], [-3.2, 8.05, 13.56], [-1.6, 5.68, 14.08], [-3.2, 4.75, 15.01], [-1.6, 8.58, 15.93], [-3.2, 6.2, 16.46], [-1.6, 7.13, 17.38], [-3.2, 8.05, 18.31], [-1.6, 5.68, 18.84], [-3.2, 4.75, 19.76], [-1.61, 8.61, 20.69], [-3.24, 6.2, 21.24], [-1.6, 7.13, 22.05], [-3.18, 8.05, 23.15], [-1.54, 5.64, 23.42], [-3.14, 4.79, 24.21], [-0.21, 6.67, 25.56], [-6.41, 6.48, 6.82], [-4.81, 7.07, 7.86], [-6.41, 8.18, 8.72], [-4.81, 5.72, 9.38], [-3.21, 9.51, 10.26], [-4.81, 8.57, 11.17], [-3.2, 10.95, 11.72], [-4.81, 7.13, 12.63], [-6.41, 8.05, 13.56], [-4.81, 5.68, 14.08], [-3.2, 9.5, 15.01], [-4.81, 8.58, 15.93], [-3.2, 10.96, 16.46], [-4.81, 7.13, 17.38], [-6.41, 8.05, 18.31], [-4.81, 5.68, 18.84], [-3.2, 9.5, 19.76], [-4.81, 8.6, 20.73], [-3.22, 10.89, 21.3], [-4.82, 7.15, 22.15], [-6.47, 7.92, 23.15], [-4.81, 5.69, 23.64], [-3.32, 9.55, 24.58], [-4.88, 8.2, 25.54], [-0.0, 1.73, 6.82], [-8.01, 11.83, 7.86], [0.0, 3.43, 8.72], [-8.01, 10.48, 9.38], [-0.0, 0.01, 10.26], [1.6, 3.82, 11.17], [0.0, 1.45, 11.72], [1.6, 2.38, 12.63], [0.0, 3.3, 13.56], [-8.01, 10.43, 14.08], [0.0, 0.0, 15.01], [1.6, 3.83, 15.93], [0.0, 1.45, 16.46], [1.6, 2.38, 17.38], [0.0, 3.3, 18.31], [-8.01, 10.43, 18.84], [0.0, 0.0, 19.76], [1.61, 3.85, 20.73], [0.05, 1.48, 21.21], [1.58, 2.4, 22.22], [-0.02, 3.36, 23.15], [-8.05, 10.47, 23.73], [-6.43, 14.15, 24.6], [1.57, 4.1, 25.61], [-0.0, 6.48, 6.82], [-1.6, 2.32, 7.86], [-3.2, 3.43, 8.72], [1.6, 5.72, 9.38], [-0.0, 4.76, 10.26], [-1.6, 3.82, 11.17], [0.0, 6.2, 11.72], [-1.6, 2.38, 12.63], [-3.2, 3.3, 13.56], [1.6, 5.68, 14.08], [0.0, 4.75, 15.01], [-1.6, 3.83, 15.93], [0.0, 6.2, 16.46], [-1.6, 2.38, 17.38], [-3.2, 3.3, 18.31], [1.6, 5.68, 18.84], [0.0, 4.75, 19.76], [-1.6, 3.87, 20.71], [0.03, 6.24, 21.17], [-1.55, 2.37, 22.11], [-3.21, 3.25, 23.02], [1.71, 5.74, 23.58], [0.09, 4.94, 24.57], [-1.76, 4.29, 25.64], [-4.2, 7.58, 46.94], [-2.48, 8.15, 46.91], [-2.87, 4.98, 46.11], [-3.06, 3.38, 45.73], [-4.89, 8.03, 45.46], [-4.56, 9.53, 44.61], [-5.96, 10.4, 44.37], [-0.89, 2.03, 44.42], [-2.27, 2.87, 44.1], [-2.05, 4.46, 43.42], [-3.81, 9.05, 43.09], [-0.01, 1.48, 43.08], [-8.03, 11.65, 42.97], [-6.57, 10.73, 42.83], [-4.3, 7.64, 42.22], [-1.25, 9.09, 41.99], [-2.86, 4.99, 41.97], [-6.99, 9.29, 41.95], [-0.89, 2.06, 41.64], [-0.49, 3.52, 40.84], [-1.96, 4.43, 40.62], [-4.89, 7.99, 40.63], [-6.35, 8.9, 40.4], [-5.97, 10.37, 39.59], [0.11, 3.14, 39.26], [-4.01, 7.43, 39.25], [-2.41, 8.09, 39.22], [-2.55, 4.79, 39.03], [-0.3, 1.69, 38.42], [-8.46, 10.27, 38.23], [-6.85, 10.92, 38.2], [-2.97, 3.35, 38.18], [-4.88, 7.99, 37.86], [-4.51, 9.46, 37.04], [-5.97, 10.37, 36.82], [-0.89, 2.05, 36.83], [-2.35, 2.96, 36.61], [-1.96, 4.43, 35.79], [-3.89, 9.08, 35.47], [-0.0, 1.49, 35.45], [-8.01, 11.65, 35.42], [-6.55, 10.73, 35.23], [-4.31, 7.63, 34.62], [-1.25, 9.08, 34.43], [-2.85, 4.98, 34.4], [-6.97, 9.29, 34.38], [-0.88, 2.05, 34.06], [-0.5, 3.52, 33.25], [-1.96, 4.42, 33.03], [-4.91, 8.0, 33.03], [-6.38, 8.91, 32.8], [-5.99, 10.37, 31.97], [0.1, 3.15, 31.54], [-4.02, 7.44, 31.67], [-2.42, 8.1, 31.68], [-2.59, 4.8, 31.47], [-0.25, 1.58, 30.83], [-8.4, 10.26, 30.51], [-6.78, 10.88, 30.47], [-3.03, 3.38, 30.62], [-4.78, 7.93, 30.19], [-4.45, 9.44, 29.43], [-5.87, 10.31, 29.15], [-1.3, 1.53, 29.36], [-2.38, 2.87, 29.12], [-1.76, 4.3, 28.33], [-3.68, 8.95, 27.87], [-4.22, 7.6, 26.97], [-4.2, 4.26, 26.66], [-2.59, 4.89, 26.96], [-2.6, 9.96, 46.94], [-4.08, 5.78, 46.91], [-1.27, 7.36, 46.11], [-1.45, 5.75, 45.73], [-3.29, 10.41, 45.46], [-6.16, 7.16, 44.61], [-7.56, 8.02, 44.37], [0.71, 4.41, 44.42], [-0.66, 5.25, 44.1], [-0.45, 6.83, 43.42], [-5.42, 6.67, 43.09], [1.59, 3.86, 43.08], [-6.43, 14.02, 42.97], [-8.17, 8.36, 42.83], [-2.69, 10.02, 42.22], [-2.85, 6.71, 41.99], [-1.26, 7.37, 41.97], [-5.38, 11.66, 41.95], [0.71, 4.44, 41.64], [1.11, 5.89, 40.84], [-0.36, 6.81, 40.62], [-3.29, 10.37, 40.63], [-4.75, 11.27, 40.4], [-7.57, 7.99, 39.59], [1.72, 5.51, 39.26], [-2.41, 9.81, 39.25], [-4.01, 5.71, 39.22], [-0.94, 7.16, 39.03], [1.3, 4.07, 38.42], [-6.85, 12.65, 38.23], [-8.45, 8.55, 38.2], [-1.36, 5.72, 38.18], [-3.28, 10.37, 37.86], [-6.11, 7.09, 37.04], [-7.57, 7.99, 36.82], [0.72, 4.43, 36.83], [-0.74, 5.33, 36.61], [-0.36, 6.8, 35.79], [-5.49, 6.7, 35.47], [1.6, 3.87, 35.45], [-6.41, 14.03, 35.42], [-8.16, 8.35, 35.23], [-2.7, 10.01, 34.62], [-2.85, 6.71, 34.43], [-1.24, 7.36, 34.4], [-5.37, 11.66, 34.38], [0.73, 4.43, 34.06], [1.1, 5.9, 33.25], [-0.35, 6.8, 33.03], [-3.31, 10.38, 33.03], [-4.78, 11.29, 32.8], [-7.6, 8.0, 31.98], [1.9, 5.4, 31.83], [-2.42, 9.82, 31.67], [-4.02, 5.71, 31.69], [-0.99, 7.18, 31.48], [1.43, 4.06, 30.86], [-6.8, 12.62, 30.52], [-8.38, 8.51, 30.48], [-1.44, 5.75, 30.63], [-3.17, 10.32, 30.2], [-6.08, 7.08, 29.41], [-7.48, 7.96, 29.15], [1.0, 5.01, 29.42], [-0.67, 5.4, 29.15], [-0.47, 6.87, 28.27], [-5.35, 6.61, 27.78], [-2.49, 9.87, 27.1], [-2.75, 6.61, 26.65], [-1.09, 7.24, 26.75]], "largest_force_eV_per_A": 0.04}, "notes_on_the_results": {"warnings": ["The slab of SnO₂ carries a field, by which its levels are put 0.29 eV lower at the interface than in its middle. The values are less sure for that.", "The slab of Si₃N₄ carries a field, by which its levels are put 0.16 eV lower at the interface than in its middle. The values are less sure for that.", "Alone, the slab of Si₃N₄ has states deep in its gap, as a face that isn't fully reconstructed does. Its bare levels, the dipole and the work may therefore be far from a real surface's, and so may the line-up where the crystals hardly bond.", "In r²SCAN's narrower gaps the two crystals' bands overlap, so charge that passes between them may make the offsets too small.", "The joined cell has rearranged, moving an atom of O in SnO₂ by 2.4 Å, and another search could end elsewhere.", "The crystals have begun to react or mix, and the values include that. These atoms have lost at least half of their shortest bonds to their own crystal, and are bonded to the other: 1 O of SnO₂ (from Sn to Si).", "Alone, the slab of Si₃N₄ has rearranged, moving an atom of Si by 1.3 Å. Its bare levels are that slab's, and the work is measured against it."]}, "run_times": ["structure search with the learned potential PET-MAD and D3 (260 atoms): 1,160 s on 16 vCPUs (AMD EPYC).", "r²SCAN+rVV10 potentials and edges of a bulk crystal in our DFT code, 2 runs (6 to 14 atoms): 6 to 7 s each on 16 vCPUs (AMD EPYC, Intel Xeon).", "HSE06 band edges of a bulk crystal in our DFT code, 2 runs (6 to 14 atoms): 5 to 12 s each on 16 vCPUs (AMD EPYC).", "r²SCAN+rVV10 relaxation of a slab in our DFT code, 6 runs (120 to 260 atoms): 149 to 3,755 s each on 16 vCPUs (AMD EPYC, Intel Xeon).", "r²SCAN+rVV10 single point of a slab in our DFT code, 5 runs (120 to 260 atoms): 33 to 542 s each on 16 vCPUs (AMD EPYC)."]}